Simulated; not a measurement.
{"series": "Ordered monolayers: R = pentafluorophenyl; bare NiAl(110); 4.33 molecules per nm²", "what_changes": "the head", "about": "These values are gathered from the members' own records, and the series may have further members that aren't given here. A pair of members is compared in the methods that have both. The methods disagree on it if two put it in opposite orders, each by more than any stated margin, and it's otherwise too close to tell if one is within that margin. Signs are counted likewise. A percentage is null where the mean size is within the margin. Agreement between methods doesn't show that they're right.", "quantities": [{"quantity": "the energy of the equation, per molecule, in eV", "methods_and_checks": ["Plane-wave PAW DFT in VASP 6.6.1, at 0 K with no vibrations. rev-vdW-DF2 relaxed the structures, and r²SCAN+rVV10, optB88-vdW and BEEF-vdW are single points on those. These calculations missed our marks against measured monolayers, as their changes of work function are off by 69 to 87%, mostly too negative, and their energies are unchecked. A second, harder search of 55 random layers found a packing over 0.1 eV lower for 3 of them, by up to 0.3 eV (16%). It moved their changes of work function, which depend strongly on the packing, by about 0.14 eV (12%) on average, and by up to 1.6 eV."], "members": [{"member": "R–COOH → RCOO* + ½ H₂", "rev-vdW-DF2": -1.93, "r²SCAN+rVV10": -2.06, "optB88-vdW": -2.29, "BEEF-vdW": -1.73}, {"member": "R–PO(OH)₂ → RPO₃H* + ½ H₂", "rev-vdW-DF2": -2.43, "r²SCAN+rVV10": -2.6, "optB88-vdW": -2.83, "BEEF-vdW": -1.94}, {"member": "R–SH → RS* + ½ H₂", "rev-vdW-DF2": -1.25, "r²SCAN+rVV10": -1.52, "optB88-vdW": -1.38, "BEEF-vdW": -0.91}], "agreement": {"margin": 0.1, "all methods": {"on_each_member's_sign": {"agree": 3, "disagree": 0}, "on_each_pair's_order": {"agree": 3, "disagree": 0}}, "r²SCAN+rVV10 against rev-vdW-DF2": {"on_each_member's_sign": {"agree": 3, "disagree": 0}, "on_each_pair's_order": {"agree": 3, "disagree": 0}, "mean_difference": -0.19, "mean_absolute_difference_as_percent_of_the_mean_size": 10.2, "mean_absolute_difference_in_changes_between_members_as_percent_of_their_mean_size": 11.9}, "optB88-vdW against rev-vdW-DF2": {"on_each_member's_sign": {"agree": 3, "disagree": 0}, "on_each_pair's_order": {"agree": 3, "disagree": 0}, "mean_difference": -0.297, "mean_absolute_difference_as_percent_of_the_mean_size": 15.9, "mean_absolute_difference_in_changes_between_members_as_percent_of_their_mean_size": 22.9}, "BEEF-vdW against rev-vdW-DF2": {"on_each_member's_sign": {"agree": 3, "disagree": 0}, "on_each_pair's_order": {"agree": 3, "disagree": 0}, "mean_difference": 0.343, "mean_absolute_difference_as_percent_of_the_mean_size": 18.4, "mean_absolute_difference_in_changes_between_members_as_percent_of_their_mean_size": 24.6}}}, {"quantity": "the change of work function, in eV", "methods_and_checks": ["Plane-wave PAW DFT in VASP 6.6.1, at 0 K with no vibrations. rev-vdW-DF2 relaxed the structures, and r²SCAN+rVV10, optB88-vdW and BEEF-vdW are single points on those. These calculations missed our marks against measured monolayers, as their changes of work function are off by 69 to 87%, mostly too negative, and their energies are unchecked. A second, harder search of 55 random layers found a packing over 0.1 eV lower for 3 of them, by up to 0.3 eV (16%). It moved their changes of work function, which depend strongly on the packing, by about 0.14 eV (12%) on average, and by up to 1.6 eV."], "members": [{"member": "R–COOH → RCOO* + ½ H₂", "rev-vdW-DF2": -0.15, "r²SCAN+rVV10": -0.36, "optB88-vdW": -0.08, "BEEF-vdW": -0.03}, {"member": "R–PO(OH)₂ → RPO₃H* + ½ H₂", "rev-vdW-DF2": -0.43, "r²SCAN+rVV10": -0.59, "optB88-vdW": -0.4, "BEEF-vdW": -0.33}, {"member": "R–SH → RS* + ½ H₂", "rev-vdW-DF2": 0.1, "r²SCAN+rVV10": -0.12, "optB88-vdW": 0.16, "BEEF-vdW": 0.24}], "agreement": {"margin": 0.3, "all methods": {"on_each_member's_sign": {"agree": 1, "disagree": 0, "too_close_to_tell": 2}, "on_each_pair's_order": {"agree": 1, "disagree": 0, "too_close_to_tell": 2}}, "r²SCAN+rVV10 against rev-vdW-DF2": {"on_each_member's_sign": {"agree": 1, "disagree": 0, "too_close_to_tell": 2}, "on_each_pair's_order": {"agree": 1, "disagree": 0, "too_close_to_tell": 2}, "mean_difference": -0.197, "mean_absolute_difference_as_percent_of_the_mean_size": null, "mean_absolute_difference_in_changes_between_members_as_percent_of_their_mean_size": 11.3}, "optB88-vdW against rev-vdW-DF2": {"on_each_member's_sign": {"agree": 1, "disagree": 0, "too_close_to_tell": 2}, "on_each_pair's_order": {"agree": 1, "disagree": 0, "too_close_to_tell": 2}, "mean_difference": 0.0533, "mean_absolute_difference_as_percent_of_the_mean_size": null, "mean_absolute_difference_in_changes_between_members_as_percent_of_their_mean_size": 7.5}, "BEEF-vdW against rev-vdW-DF2": {"on_each_member's_sign": {"agree": 1, "disagree": 0, "too_close_to_tell": 2}, "on_each_pair's_order": {"agree": 1, "disagree": 0, "too_close_to_tell": 2}, "mean_difference": 0.12, "mean_absolute_difference_as_percent_of_the_mean_size": null, "mean_absolute_difference_in_changes_between_members_as_percent_of_their_mean_size": 7.5}}}]}